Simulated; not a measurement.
{"reaction": "Si(CH3)3(N(CH3)2) + AlCl3 → SiCl(CH3)3 + Al(N(CH3)2)Cl2", "what": "Exchange of ligands in the gas: N(CH3)2 on Si changes places with Cl on the Al of AlCl3.", "about": "One reaction of two uncharged molecules in the gas. The first is a precursor for atomic layer or chemical vapour deposition, a fragment of one or the product of its earlier exchanges, and the other a co-reactant, etchant, by-product or radical that it may meet. Such reactions run where doses overlap, and are only analogues of those on a surface. The reaction was listed by rule, so the same pair may react faster in another way, and its molecules may never have been made. Each is taken as a monomer, though some, such as BH3 and many of Al's, dimerise. Formulas show which atoms are joined, and no multiple bonds.", "method": {"program": "PySCF 2.15.1, in Gaussian basis sets with density fitting. Elements beyond Kr have scalar-relativistic core potentials, and lighter ones no relativity.", "search": "The learned potential OrbMol-v2 searched each molecule's shapes, conformers and spins. It sought the path from random guesses with the bonds half made, and by drawing the free molecules together, and followed each saddle down on both sides. Isomers of one complex are taken to interconvert freely.", "structures": "The lowest few forms of each molecule and the lowest path's saddles were relaxed in ωB97X-D3(BJ), in def2-TZVP with def2-SVP on C and H. So were that path's intermediates, and the reactants' complex and the deepest one where the potential binds them by over 34 kJ/mol, in one whole spin. That functional also gave the harmonic vibrations (by finite differences), the dipoles, the Mayer bond orders and the Hirshfeld charges, whose free atoms are spherical, spin-restricted Hartree–Fock ones.", "energies": "Single points on those structures in def2-TZVPD, with no counterpoise correction. ωB97M-V is the main method, and each molecule has the spin that is lowest in it. Open shells are unrestricted, and so is a singlet saddle, pair's complex or molecule with a partly filled d shell, where ωB97X-D3(BJ) finds that lower. Those states were tested for stability only in that functional, from which the others start. The d⁰ molecules of Cr, Ru and Os were tested too, unless a doubt says otherwise, but are taken as open shells only where all four functionals prefer that by 8 kJ/mol or more, since exact exchange favours it. Other singlet molecules are restricted and untested. r²SCAN has no exact exchange, and usually puts barriers too low. Spin–orbit coupling is left out, but for the levels of free O, OH and halogen atoms, which are from separate first-order PBE0 runs in our DFT code.", "CCSD(T)": "On restricted Hartree–Fock orbitals with a frozen core, in def2-TZVPP, plus MP2's change on going to def2-QZVPP. It isn't extrapolated to a complete basis. Transition metals' outer s and p shells, and the d shells of Ga to Br and In to I, are correlated in these valence bases with no counterpoise correction, which overbinds their saddles and complexes (by up to 26 kJ/mol, or 39%, in a few tests in MP2).", "thermal_terms": "Ideal gases at 1 bar, of rigid rotors with unscaled harmonic vibrations, each in one conformer. The entropy of modes under about 100 cm⁻¹ is damped by Grimme's formula. All the methods share these terms.", "rates": "Transition-state theory from the free reactants over each saddle, with Eckart's tunnelling. That is in series with their meeting, as hard spheres 5 Å across, and with the products' parting, by detailed balance with such a meeting (or for a single product, with its falling apart at kT/h). They're forward rates, in the limit of high pressure, with any complex in a steady state. An error of 10 kJ/mol changes one eightfold at 300 °C. The shared entropies' error can be tenfold too, and isn't in the spread."}, "known_errors": ["Against measurements on small molecules, ωB97M-V missed three of our five marks. Its reaction enthalpies are off by 7 kJ/mol on average (8%) in 27 cases with no transition metal, which passed, and by 20 (24%) in 14 with one, which missed. Its 16 rates of abstraction are off threefold on average, which passed. Its 12 other rates are off twentyfold, and their changes between like cases by 106%, which missed. The worst are its only two of transition metals: Ti(NMe2)4 with NH3 is ten million times too slow, for no known reason, and Fe(CO)4 with H2, which changes spin, 20,000 times too fast. Its 20 activation energies are off by 7 kJ/mol (42%), which missed. In that order CCSD(T), which lacks that Ti case, is off by 6%, 16%, elevenfold, eightfold and 21%. Four more cases have no calculated rate. Nearly all the rates are of silanes and germanes, and none is of Mo, W, Ru, Rh or Ir, nor of an exchange between centres, a silylation, an addition to an oxo or a transfer of O.", "In 47 random cases with a rate, most of them small, a separate search from other random starts gave one over ten times higher in 1 (2%), by 300,000 times, and over ten times lower in 2.", "DFT refines only the potential's lowest saddle for a stage, unless that fails. "], "molecules": {"Si(CH3)3(N(CH3)2)": {"spin": "singlet", "reacting_bonds": ["Si–N 1.74 Å, order 1.07"], "charges_e": ["Si +0.41"], "dipole_D": 0.31, "symmetry_number": 1}, "AlCl3": {"spin": "singlet", "reacting_bonds": ["Al–Cl 2.07 Å, order 1.27"], "charges_e": ["Al +0.54"], "dipole_D": 0.0, "symmetry_number": 6}, "SiCl(CH3)3": {"spin": "singlet", "reacting_bonds": ["Si–Cl 2.08 Å, order 1.09"], "charges_e": ["Si +0.39"], "dipole_D": 2.32, "symmetry_number": 3}, "Al(N(CH3)2)Cl2": {"spin": "singlet", "reacting_bonds": ["Al–N 1.75 Å, order 1.25"], "charges_e": ["Al +0.55"], "dipole_D": 2.37, "symmetry_number": 2}}, "reaction_enthalpy_at_298_K_kJ_mol": {"ωB97M-V": -4.8, "PW6B95-D3(BJ)": -7.3, "PBE0-D3(BJ)": -7.1, "r²SCAN-D4": -6.8, "CCSD(T)": -2.8, "range": "4.5 kJ/mol, of values near zero", "signs": "agree"}, "of_which_zero_point_kJ_mol": 1.2, "reaction_entropy_at_298_K_J_mol_K": -3.8, "ωB97M-V_reaction_free_energy_at_1_bar_kJ_mol": {"100 °C": -3.5, "200 °C": -3.4, "300 °C": -3.4, "400 °C": -3.3}, "paths": [{"whole_spin": "singlet", "tries": 128, "path": "The lowest found. A lower one may exist.", "stages": [{"saddle_between": "the reactants' complex and the products' complex, by descents on the potential, whose saddle is like this one", "imaginary_mode_cm-1": "144i", "enthalpy_over_the_free_reactants_at_298_K_kJ_mol": {"ωB97M-V": -14.9, "PW6B95-D3(BJ)": -19.4, "PBE0-D3(BJ)": -17.2, "r²SCAN-D4": -14.0, "range": "5.4 kJ/mol, 33% of their mean size", "signs": "agree"}, "of_which_zero_point_kJ_mol": 9.0, "entropy_at_298_K_J_mol_K": -206.9, "parting": ["Si–N 2.46 Å, order 0.31", "Al–Cl 2.26 Å, order 0.66"], "forming": ["Si–Cl 2.30 Å, order 0.67", "Al–N 1.85 Å, order 0.85"], "charge_on_the_first_reactants_atoms_e": 0.08, "structure_Å": "C 0.00 0.00 0.00; H -0.06 1.09 0.18; H -1.03 -0.41 0.06; H 0.37 -0.15 -1.02; N 0.88 -0.65 0.97; C 0.54 -0.19 2.33; H 0.77 0.89 2.46; H -0.52 -0.34 2.55; H 1.13 -0.74 3.08; Si 0.81 -3.11 0.93; C 0.74 -3.07 -0.93; H 0.28 -2.18 -1.37; H 1.75 -3.18 -1.35; H 0.15 -3.95 -1.23; C -0.76 -2.90 1.91; H -1.39 -2.07 1.57; H -1.32 -3.84 1.80; H -0.55 -2.77 2.98; C 1.25 -4.91 1.31; H 1.40 -5.08 2.39; H 2.16 -5.24 0.78; H 0.42 -5.56 0.98; Al 2.70 -0.54 0.69; Cl 2.91 -2.55 1.69; Cl 3.77 0.87 1.84; Cl 3.29 -0.68 -1.32"}], "lowest_complexes_found": [{"what": "the reactants' complex", "enthalpy_over_the_free_reactants_at_298_K_kJ_mol": {"ωB97M-V": -171.9, "PW6B95-D3(BJ)": -171.4, "PBE0-D3(BJ)": -169.3, "r²SCAN-D4": -165.5, "range": "6.4 kJ/mol, 4% of their mean size", "signs": "agree"}, "entropy_at_298_K_J_mol_K": -201.2, "parting": ["Si–N 1.84 Å, order 0.79", "Al–Cl 2.12 Å, order 1.10"], "forming": ["Si–Cl 3.66 Å, order 0.03", "Al–N 1.98 Å, order 0.63"], "charge_on_the_first_reactants_atoms_e": 0.33}]}], "rates": {"°C": [100, 200, 300, 400], "log10_rate_constant_cm3_per_molecule_and_s": {"ωB97M-V": [-15.2, -15.4, -15.6, -15.7], "PW6B95-D3(BJ)": [-14.5, -14.9, -15.2, -15.3], "PBE0-D3(BJ)": [-14.8, -15.2, -15.4, -15.5], "r²SCAN-D4": [-15.3, -15.5, -15.7, -15.7], "range": [0.8, 0.6, 0.5, 0.4]}, "ωB97M-V_log10_chance_per_collision": [-5.6, -5.9, -6.1, -6.2], "ωB97M-V_limited_at_300_°C_by": "a saddle", "ωB97M-V_tunnelling_factor_at_the_highest_saddle": [1.0, 1.0, 1.0, 1.0]}, "doubts": ["Some of these results are doubtful; see the notes after them."], "notes_on_the_results": {"doubts": ["Its highest saddle lies below the free reactants in electronic energy, where transition-state theory overstates the rate. No barrier was sought on the way into the complex before it.", "At 100 °C and 1 bar a complex's free energy in ωB97M-V is 93 kJ/mol under both the free reactants' and the products'. So once collisions have cooled it the pair can be held there, and the products may come far more slowly than this rate, which counts only free reactants."]}, "run_times": ["search over shapes, conformers and spins, with the learned potential OrbMol-v2, 4 runs (4 to 22 atoms): 13 to 74 s each on 4 vCPUs (AMD EPYC).", "ωB97X-D3(BJ) relaxations and vibrations, and single points in four functionals, in PySCF, 3 runs (12 to 22 atoms): 279 to 660 s each on 8 vCPUs (AMD EPYC, Intel Xeon).", "ωB97X-D3(BJ) relaxations and vibrations, and single points in four functionals, in PySCF (4 atoms): 68 s on 4 vCPUs (AMD EPYC).", "search for a reaction's path, with the learned potential OrbMol-v2, 2 runs (26 atoms): 581 to 1,127 s each on 16 vCPUs (AMD EPYC, Intel Xeon).", "ωB97X-D3(BJ) saddle search and vibrations, and single points in four functionals, in PySCF (26 atoms): 3,295 s on 16 vCPUs (Intel Xeon).", "ωB97X-D3(BJ) relaxation of a complex, its vibrations, and single points in four functionals, in PySCF (26 atoms): 2,243 s on 16 vCPUs (AMD EPYC).", "CCSD(T) in a triple-zeta basis, and MP2 in that and a quadruple-zeta one, in PySCF (22 atoms): 2,165 s on 32 vCPUs (AMD EPYC).", "CCSD(T) in a triple-zeta basis, and MP2 in that and a quadruple-zeta one, in PySCF (4 atoms): 81 s on 4 vCPUs (AMD EPYC).", "CCSD(T) in a triple-zeta basis, and MP2 in that and a quadruple-zeta one, in PySCF, 2 runs (12 to 14 atoms): 504 to 527 s each on 16 vCPUs (AMD EPYC)."]}